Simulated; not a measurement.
{"material": "Pnnm Bi₂O₂S(011) on P4mm BaTiO₃(100)", "family": "junctions of semiconductors and insulators", "design": {"substrate": "BaTiO3", "film": "Bi2O2S", "fit": 1}, "method": "One abrupt interface between two stoichiometric slabs in vacuum, at 0 K, with the film strained to the substrate. Indices are on the axes of each space group's standard setting. Each crystal was relaxed beforehand in r²SCAN+rVV10 in VASP. The learned potential PET-MAD ranked its faces and endings, and with D3 chose the arrangement, and but for magnetic metals and some other magnets set the film's thinning and inner displacements and each slab's far face, which DFT holds as they are. r²SCAN+rVV10 in our DFT code (PAW, 480 eV, dipole correction) relaxed up to 6 Å on each side of the interface, and the same atoms of each slab alone, for up to three pairs of endings. The values are those of the pair with the highest work of separation less the cost of its two cuts, which is the potential's less what the bare slabs gain in DFT. Band edges are those of the unstrained bulk crystals in HSE06, plus any spin–orbit shift, lined up by the atoms' potentials in each slab's middle, and followed to the interface along any field there. The spin–orbit shifts of Bi₂O₂S are HSE06's own, on that build. They're how far the whole zone's edges move, against the mean potential, when the coupling is turned on. The spin–orbit shifts of BaTiO₃ are from r²SCAN in VASP.", "check_against_measurements": {"summary": "The valence offsets were compared with published measurements on 103 pairs, whatever face was measured, and the conduction offsets on 40, many of them derived from measured gaps. They were 0.91 and 0.93 eV off (root mean square). Half of the valence offsets were within 0.38 eV, but 19 missed by over 1 eV, and the worst by 3.9 eV. Sorted afterwards, those with a face that is said to be made neutral by a partly filled plane, or with a warning of a field, did no better than predicting no change, and those with a gap of over 6 eV were about 1.2 eV off. The work and the dipole are unchecked. About a fifth of the library was added after this comparison: most of its magnets, ordered alloys and semimetals, every crystal of over 24 atoms, and those with Pr, Nd or a noble gas.", "properties": {"valence offset": {"bar": "missed, with a mean error in a change of 0.92 eV, against a bar of 0.35 and 1.76 for predicting no change", "least_change_taken_as_resolved": "0.95 eV"}, "conduction offset": {"bar": "missed, with a mean error in a change of 0.70 eV, against a bar of 0.35 and 1.42 for predicting no change", "least_change_taken_as_resolved": "0.95 eV"}}}, "warnings": ["Nothing tests how far the two crystals would react in time, or whether this interface could be grown. Other faces, endings or oxygen contents can give very different values."], "caution": "Some of these results are doubtful; see the notes after them.", "substrate": {"formula": "BaTiO3", "space_group": "P4mm", "lattice_lengths_A": [3.976, 3.976, 4.038], "face": "(100)", "cells_in_the_ending": 1, "outer_planes_before_relaxing": "TiO₂, BaO at 2.0 Å", "on_the_relaxed_bare_face": "each element's outermost atom lies at a depth of 0.0 Å for O, 0.1 Å for Ti and 1.9 Å for Ba", "hse06_gap_eV": 3.28, "r2scan_rvv10_gap_without_spin_orbit_coupling_eV": 2.21, "spin_orbit_coupling_included": true, "bare_ionisation_energy_eV": 7.45, "bare_electron_affinity_eV": 4.16}, "film": {"formula": "Bi2O2S", "space_group": "Pnnm", "lattice_lengths_A": [3.871, 11.922, 3.836], "face": "(011)", "cells_in_the_ending": 1, "outer_planes_before_relaxing": "Bi₂, O₂ at 0.4 Å, S₂ at 1.3 Å, O₂ at 2.2 Å", "on_the_relaxed_bare_face": "each element's outermost atom lies at a depth of 0.0 Å for Bi, 0.1 Å for O and 1.1 Å for S", "note": "The lattice lengths are the unstrained crystal's, and the bare levels the strained film's.", "hse06_gap_eV": 1.23, "r2scan_rvv10_gap_without_spin_orbit_coupling_eV": 1.17, "spin_orbit_coupling_included": true, "bare_ionisation_energy_eV": 4.87, "bare_electron_affinity_eV": 3.64}, "fit": "1 cell of Bi₂O₂S(011) on 3 of BaTiO₃(100), with [100] along [010], in 48.2 Å² and 145 atoms; the film is strained by +2.7% and −3.3% in the plane and +0.5% along its normal", "values": {"valence_offset_eV": 1.07, "conduction_offset_eV": -0.99, "work_of_separation_J_per_m2": 1.13, "shortest_distance_across_A": 1.89, "interface_dipole_eV": -1.51, "alignment": "straddling (type I), with the lower conduction edge in Bi₂O₂S and the higher valence edge in Bi₂O₂S"}, "standard_errors": {}, "definitions": {"valence_offset_eV": "The film's valence edge less the substrate's.", "conduction_offset_eV": "The film's conduction edge less the substrate's.", "work_of_separation_J_per_m2": "The energy to part the interface into two relaxed slabs, with the film still strained.", "shortest_distance_across_A": "The shortest distance between an atom of the substrate and one of the film.", "interface_dipole_eV": "How far joining raises the film's levels against the substrate's, from where a common vacuum level puts them."}, "search": ["the learned potential PET-MAD, with D3's dispersion, relaxed 32 placings of 2 pairs of endings, and has a work of separation of 1.16 J/m² for this one", "BaTiO₃ ends, before relaxing and in one cell of its face, in TiO₂, BaO at 2.0 Å", "Bi₂O₂S ends, before relaxing and in one cell of its face, in Bi₂, O₂ at 0.4 Å, S₂ at 1.3 Å, O₂ at 2.2 Å"], "other_endings": ["in the same DFT with BaTiO₃ ending in BaO, TiO₂ at 2.0 Å, which ranks 0.45 J/m² behind: valence offset +0.58 eV, conduction offset −1.48 eV, dipole +1.61 eV and work of separation 0.67 J/m², with a bare ionisation energy of 3.83 eV for BaTiO₃ and Bi–O nearest across (its joined cell's furthest atom, of Bi, moved 0.73 Å)"], "bonding": "shortest distance across 1.89 Å (O–Ti, the film's atom first); contacts within 1.17 times their covalent radii and 0.7 Å of both atoms' shortest: O–Ti 4.2 per nm² at 1.89–1.95 Å, Bi–O 4.2 per nm² at 2.36–2.37 Å, S–Ti 2.1 per nm² at 2.72 Å, Bi–Ti 2.1 per nm² at 3.22 Å", "structure": {"cell_A": [[3.976, 0.0, 0.0], [0.0, 12.114, 0.0], [0.0, 0.0, 57.6]], "symbols": "Ba O Ti O O Ba O Ti O O Ba O Ti O O Ba O Ti O O Ba O Ti O O Ba O Ti O O Ba O Ti O O Ba O Ti O O Ba O Ti O O Ba O Ti O O Ba O Ti O O Ba O Ti O O Ba O Ti O O Ba O Ti O O Ba O Ti O O Bi Bi O O S S O O Bi Bi Bi Bi O O S S O O Bi Bi Bi Bi O O S S O O Bi Bi Bi Bi O O S S O O Bi Bi Bi Bi O O S S O O Bi Bi Bi Bi O O S S O O Bi Bi Bi Bi O O S S O O Bi Bi", "substrate_atoms": 75, "positions_from_the_learned_potential_A": [[0.01, 0.02, 6.76], [1.98, 1.97, 6.71], [2.0, 2.07, 8.61], [1.99, 3.97, 8.62], [3.97, 1.98, 8.62], [0.0, 0.01, 10.66], [1.99, 1.97, 10.65], [1.99, 2.09, 12.62], [1.99, 3.95, 12.62], [0.0, 1.97, 12.62], [0.0, 0.01, 14.61], [1.99, 1.97, 14.61], [1.99, 2.09, 16.6], [1.99, 3.95, 16.6], [0.0, 1.97, 16.6], [0.0, 0.01, 18.59], [1.99, 1.97, 18.59], [1.94, 2.08, 20.64], [2.01, 3.97, 20.57], [0.05, 1.96, 20.59], [3.97, 0.04, 22.69], [2.04, 1.99, 22.57], [1.99, 2.05, 24.82], [2.07, 4.15, 24.51], [0.15, 2.15, 24.67], [0.01, 4.06, 6.76], [1.98, 6.01, 6.71], [2.0, 6.11, 8.61], [1.99, 8.01, 8.62], [3.97, 6.02, 8.62], [0.0, 4.05, 10.66], [1.99, 6.01, 10.65], [1.99, 6.13, 12.62], [1.99, 7.99, 12.62], [0.0, 6.01, 12.62], [0.0, 4.05, 14.61], [1.99, 6.01, 14.61], [1.99, 6.13, 16.6], [1.99, 7.99, 16.6], [0.0, 6.01, 16.6], [0.0, 4.05, 18.59], [1.99, 6.01, 18.59], [1.92, 6.09, 20.52], [1.98, 7.97, 20.56], [0.04, 6.0, 20.56], [0.01, 3.98, 22.58], [2.04, 6.03, 22.53], [1.96, 6.01, 24.4], [1.95, 8.01, 24.39], [0.1, 6.03, 24.5], [0.01, 8.1, 6.76], [1.98, 10.04, 6.71], [2.0, 10.15, 8.61], [1.99, 12.04, 8.62], [3.97, 10.06, 8.62], [0.0, 8.09, 10.66], [1.99, 10.05, 10.65], [1.99, 10.16, 12.62], [1.99, 12.03, 12.62], [0.0, 10.05, 12.62], [0.0, 8.09, 14.61], [1.99, 10.05, 14.61], [1.99, 10.16, 16.6], [1.99, 12.03, 16.6], [0.0, 10.05, 16.6], [0.0, 8.09, 18.59], [1.99, 10.05, 18.59], [2.03, 10.2, 20.57], [1.99, 12.02, 20.6], [3.93, 10.05, 20.59], [3.93, 8.04, 22.47], [1.9, 10.08, 22.59], [1.85, 9.75, 24.5], [2.05, 0.17, 24.82], [3.84, 10.09, 24.55], [1.47, 2.71, 50.89], [2.61, 8.76, 50.89], [3.24, 3.92, 50.75], [0.84, 9.98, 50.75], [1.17, 6.92, 49.72], [2.92, 0.86, 49.72], [2.82, 9.65, 48.94], [1.26, 3.6, 48.95], [0.8, 10.81, 48.74], [3.29, 4.75, 48.75], [1.46, 1.86, 47.29], [2.62, 7.91, 47.29], [3.25, 3.14, 47.05], [0.84, 9.2, 47.05], [1.05, 5.95, 46.06], [3.05, 12.01, 46.07], [2.78, 8.72, 45.19], [1.31, 2.66, 45.19], [0.65, 9.88, 44.84], [3.43, 3.82, 44.84], [1.44, 0.88, 43.72], [2.65, 6.94, 43.72], [3.3, 2.04, 43.36], [0.79, 8.1, 43.36], [1.05, 4.8, 42.44], [3.04, 10.86, 42.45], [2.78, 7.58, 41.52], [1.31, 1.52, 41.52], [0.65, 8.74, 41.17], [3.43, 2.69, 41.17], [1.44, 11.86, 40.05], [2.65, 5.81, 40.05], [3.3, 0.9, 39.69], [0.79, 6.96, 39.69], [1.05, 3.67, 38.77], [3.04, 9.73, 38.78], [2.78, 6.44, 37.85], [1.31, 0.38, 37.85], [0.65, 7.61, 37.49], [3.43, 1.55, 37.5], [1.44, 10.73, 36.38], [2.65, 4.67, 36.38], [3.3, 11.88, 36.02], [0.79, 5.82, 36.02], [1.05, 2.53, 35.1], [3.04, 8.59, 35.1], [2.78, 5.31, 34.18], [1.31, 11.36, 34.18], [0.65, 6.47, 33.82], [3.43, 0.41, 33.83], [1.44, 9.59, 32.71], [2.65, 3.53, 32.71], [3.3, 10.74, 32.35], [0.79, 4.69, 32.35], [1.03, 1.48, 31.46], [2.91, 7.4, 31.43], [2.69, 4.33, 30.58], [1.41, 10.1, 30.46], [0.64, 5.49, 30.28], [3.59, 11.4, 30.2], [1.63, 8.85, 28.45], [2.36, 2.56, 29.01], [3.56, 9.85, 28.4], [0.55, 3.69, 28.64], [1.47, 0.19, 28.25], [2.22, 6.08, 27.11], [2.27, 2.61, 26.61], [1.76, 9.91, 26.45], [0.2, 4.27, 26.45], [3.47, 11.4, 26.48]], "relaxed_positions_A": [[0.01, 0.02, 6.76], [1.98, 1.97, 6.71], [2.0, 2.07, 8.61], [1.99, 3.97, 8.62], [3.97, 1.98, 8.62], [0.0, 0.01, 10.66], [1.99, 1.97, 10.65], [1.99, 2.09, 12.62], [1.99, 3.95, 12.62], [0.0, 1.97, 12.62], [0.0, 0.01, 14.61], [1.99, 1.97, 14.61], [1.99, 2.09, 16.6], [1.99, 3.95, 16.6], [0.0, 1.97, 16.6], [0.0, 0.01, 18.59], [1.99, 1.97, 18.59], [1.95, 2.08, 20.63], [2.01, 3.96, 20.57], [0.05, 1.97, 20.59], [3.98, 0.05, 22.69], [2.04, 1.99, 22.57], [2.0, 2.05, 24.82], [2.08, 4.15, 24.51], [0.15, 2.15, 24.67], [0.01, 4.06, 6.76], [1.98, 6.01, 6.71], [2.0, 6.11, 8.61], [1.99, 8.01, 8.62], [3.97, 6.02, 8.62], [0.0, 4.05, 10.66], [1.99, 6.01, 10.65], [1.99, 6.13, 12.62], [1.99, 7.99, 12.62], [0.0, 6.01, 12.62], [0.0, 4.05, 14.61], [1.99, 6.01, 14.61], [1.99, 6.13, 16.6], [1.99, 7.99, 16.6], [0.0, 6.01, 16.6], [0.0, 4.05, 18.59], [1.99, 6.01, 18.59], [1.93, 6.1, 20.52], [1.98, 7.97, 20.56], [0.04, 6.0, 20.56], [0.01, 3.97, 22.57], [2.04, 6.03, 22.53], [1.96, 6.01, 24.42], [1.96, 8.02, 24.38], [0.1, 6.02, 24.52], [0.01, 8.1, 6.76], [1.98, 10.04, 6.71], [2.0, 10.15, 8.61], [1.99, 12.04, 8.62], [3.97, 10.06, 8.62], [0.0, 8.09, 10.66], [1.99, 10.05, 10.65], [1.99, 10.16, 12.62], [1.99, 12.03, 12.62], [0.0, 10.05, 12.62], [0.0, 8.09, 14.61], [1.99, 10.05, 14.61], [1.99, 10.16, 16.6], [1.99, 12.03, 16.6], [0.0, 10.05, 16.6], [0.0, 8.09, 18.59], [1.99, 10.05, 18.59], [2.03, 10.2, 20.58], [1.99, 12.03, 20.6], [3.92, 10.06, 20.59], [3.94, 8.03, 22.48], [1.9, 10.08, 22.58], [1.86, 9.76, 24.5], [2.05, 0.16, 24.82], [3.84, 10.1, 24.54], [1.47, 2.74, 50.89], [2.62, 8.79, 50.89], [3.24, 3.95, 50.75], [0.85, 10.01, 50.75], [1.18, 6.94, 49.72], [2.92, 0.89, 49.73], [2.82, 9.68, 48.95], [1.27, 3.63, 48.95], [0.8, 10.84, 48.75], [3.29, 4.78, 48.75], [1.46, 1.89, 47.29], [2.63, 7.94, 47.29], [3.25, 3.17, 47.05], [0.84, 9.23, 47.05], [1.05, 5.98, 46.06], [3.05, 12.04, 46.07], [2.78, 8.75, 45.19], [1.31, 2.69, 45.2], [0.66, 9.91, 44.84], [3.43, 3.85, 44.84], [1.44, 0.91, 43.72], [2.65, 6.97, 43.72], [3.3, 2.07, 43.36], [0.79, 8.13, 43.37], [1.06, 4.83, 42.44], [3.05, 10.89, 42.45], [2.78, 7.61, 41.52], [1.31, 1.55, 41.53], [0.66, 8.77, 41.17], [3.43, 2.72, 41.17], [1.44, 11.89, 40.05], [2.65, 5.84, 40.05], [3.3, 0.93, 39.69], [0.79, 6.99, 39.69], [1.06, 3.7, 38.77], [3.05, 9.76, 38.78], [2.78, 6.47, 37.85], [1.31, 0.41, 37.85], [0.66, 7.64, 37.5], [3.43, 1.58, 37.5], [1.44, 10.75, 36.38], [2.65, 4.7, 36.38], [3.3, 11.91, 36.02], [0.79, 5.85, 36.02], [1.06, 2.56, 35.1], [3.05, 8.62, 35.11], [2.78, 5.34, 34.18], [1.31, 11.39, 34.18], [0.66, 6.5, 33.82], [3.43, 0.44, 33.83], [1.44, 9.62, 32.71], [2.65, 3.56, 32.71], [3.3, 10.77, 32.35], [0.79, 4.72, 32.35], [1.04, 1.49, 31.46], [2.92, 7.43, 31.42], [2.69, 4.34, 30.59], [1.4, 10.13, 30.47], [0.65, 5.5, 30.28], [3.59, 11.43, 30.21], [1.62, 8.88, 28.46], [2.34, 2.57, 29.01], [3.55, 9.87, 28.4], [0.54, 3.69, 28.64], [1.47, 0.2, 28.25], [2.22, 6.08, 27.12], [2.28, 2.61, 26.6], [1.74, 9.91, 26.45], [0.17, 4.25, 26.44], [3.48, 11.4, 26.49]], "largest_force_eV_per_A": 0.016}, "notes_on_the_results": {"warnings": ["The comparison with measurements had no search of the whole zone, and took every spin–orbit shift from r²SCAN, so it doesn't test how the edges of Bi₂O₂S are found here."]}, "run_times": ["structure search with the learned potential PET-MAD and D3 (145 atoms): 494 s on 16 vCPUs (AMD EPYC).", "r²SCAN+rVV10 potentials and edges of a bulk crystal in our DFT code, 2 runs (5 to 10 atoms): 5 to 7 s each on 16 vCPUs (AMD EPYC, Intel Xeon).", "HSE06 band edges of a bulk crystal in our DFT code, 2 runs (5 to 10 atoms): 12 to 14 s each on 16 vCPUs (AMD EPYC, Intel Xeon).", "r²SCAN+rVV10 relaxation of a slab in our DFT code, 5 runs (70 to 145 atoms): 51 to 623 s each on 16 vCPUs (AMD EPYC, Intel Xeon).", "r²SCAN+rVV10 single point of a slab in our DFT code, 5 runs (70 to 145 atoms): 21 to 254 s each on 16 vCPUs (AMD EPYC, Intel Xeon).", "HSE06 band edges of BaTiO₃, at listed points and over the zone, in our DFT code (5 atoms): 11 s on 16 vCPUs (AMD EPYC).", "HSE06 band edges of Bi₂O₂S, at listed points and over the zone, in our DFT code (10 atoms): 16 s on 16 vCPUs (AMD EPYC).", "HSE06 band edges of Bi₂O₂S over the zone, without and with spin–orbit coupling, each started from r²SCAN, in our DFT code (10 atoms): 203 s on 16 vCPUs (Intel Xeon)."]}